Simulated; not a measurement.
{"series": "Diffusion of Fe along the Σ5 (310)[001] symmetric tilt boundary of metals", "what_changes": "the host", "about": "These values are gathered from the members' own records, and the series may have further members that aren't given here. A pair of members is compared in the methods that have both. The methods disagree on it if two put it in opposite orders, each by more than any stated margin, and it's otherwise too close to tell if one is within that margin. Signs are counted likewise. A percentage is null where the mean size is within the margin. Agreement between methods doesn't show that they're right.", "quantities": [{"quantity": "activation energy in the easiest direction, in eV", "methods_and_checks": [{"for": ["Co (fcc)"], "about": "Each activation energy counts from the lowest state in its own cell, so a boundary that binds the mover can have a higher one than the crystal and still carry more. H, B, C, N and O were made to travel only as interstitials. This sort missed its lab check, of activation energies in metals. Differences between guests in one metal were off by 0.41 eV, or 148% of their measured size. Differences between metals' self-diffusion were off by 0.50 eV, or 54% of their measured size. Most guests' measurements are of the triple product, which includes segregation, and were compared with the route's top over the guest in the perfect crystal. The median of three of our higher-energy boundaries stood for a polycrystal. Each was taken in its easiest direction, though a real polycrystal needs the harder ones too."}, {"for": ["Cu (fcc)", "Mo (bcc)", "Ir (fcc)"], "about": "r²SCAN forms and saddles in the DFT code, from a learned potential's search, with the other methods as single points on those structures, scaled to their own lattices. They're at 0 K, with one defect in a small periodic cell. Each activation energy counts from the lowest state in its own cell, so a boundary that binds the mover can have a higher one than the crystal and still carry more. H, B, C, N and O were made to travel only as interstitials. This sort missed its lab check, of activation energies in metals. Differences between guests in one metal were off by 0.41 eV, or 148% of their measured size. Differences between metals' self-diffusion were off by 0.50 eV, or 54% of their measured size. Most guests' measurements are of the triple product, which includes segregation, and were compared with the route's top over the guest in the perfect crystal. The median of three of our higher-energy boundaries stood for a polycrystal. Each was taken in its easiest direction, though a real polycrystal needs the harder ones too."}], "members": [{"member": "Co (fcc)"}, {"member": "Cu (fcc)", "r²SCAN": 1.02, "PBEsol": 0.84, "RPBE": 0.75}, {"member": "Mo (bcc)", "note": "For Fe as an interstitial, or on a site beside an interstitial Mo atom, at the boundary: at its highest point in either direction the two sides have sheared by 0.4 Å, which one defect couldn't do to a wide boundary, so that barrier may depend on the cell's width.", "r²SCAN": 2.05, "PBEsol": 1.63, "RPBE": 1.74}, {"member": "Ir (fcc)", "r²SCAN": 2.06, "PBEsol": 2.05, "RPBE": 1.86}]}, {"quantity": "segregation energy of the lowest state, in eV (negative where it's bound)", "methods_and_checks": [{"for": ["Co (fcc)"], "about": "Each activation energy counts from the lowest state in its own cell, so a boundary that binds the mover can have a higher one than the crystal and still carry more. H, B, C, N and O were made to travel only as interstitials. This sort missed its lab check, of activation energies in metals. Differences between guests in one metal were off by 0.41 eV, or 148% of their measured size. Differences between metals' self-diffusion were off by 0.50 eV, or 54% of their measured size. Most guests' measurements are of the triple product, which includes segregation, and were compared with the route's top over the guest in the perfect crystal. The median of three of our higher-energy boundaries stood for a polycrystal. Each was taken in its easiest direction, though a real polycrystal needs the harder ones too."}, {"for": ["Cu (fcc)", "Mo (bcc)", "Ir (fcc)"], "about": "r²SCAN forms and saddles in the DFT code, from a learned potential's search, with the other methods as single points on those structures, scaled to their own lattices. They're at 0 K, with one defect in a small periodic cell. Each activation energy counts from the lowest state in its own cell, so a boundary that binds the mover can have a higher one than the crystal and still carry more. H, B, C, N and O were made to travel only as interstitials. This sort missed its lab check, of activation energies in metals. Differences between guests in one metal were off by 0.41 eV, or 148% of their measured size. Differences between metals' self-diffusion were off by 0.50 eV, or 54% of their measured size. Most guests' measurements are of the triple product, which includes segregation, and were compared with the route's top over the guest in the perfect crystal. The median of three of our higher-energy boundaries stood for a polycrystal. Each was taken in its easiest direction, though a real polycrystal needs the harder ones too."}], "members": [{"member": "Co (fcc)"}, {"member": "Cu (fcc)", "r²SCAN": -0.27, "PBEsol": -0.11, "RPBE": -0.11}, {"member": "Mo (bcc)", "note": "For Fe as an interstitial, or on a site beside an interstitial Mo atom, at the boundary: at its highest point in either direction the two sides have sheared by 0.4 Å, which one defect couldn't do to a wide boundary, so that barrier may depend on the cell's width.", "r²SCAN": -0.26, "PBEsol": -0.39, "RPBE": -0.31}, {"member": "Ir (fcc)", "r²SCAN": -0.08, "PBEsol": -0.1, "RPBE": -0.08}]}, {"quantity": "activation energy in the easiest direction less the perfect crystal's, in eV", "methods_and_checks": [{"for": ["Co (fcc)"], "about": "Each activation energy counts from the lowest state in its own cell, so a boundary that binds the mover can have a higher one than the crystal and still carry more. H, B, C, N and O were made to travel only as interstitials. This sort missed its lab check, of activation energies in metals. Differences between guests in one metal were off by 0.41 eV, or 148% of their measured size. Differences between metals' self-diffusion were off by 0.50 eV, or 54% of their measured size. Most guests' measurements are of the triple product, which includes segregation, and were compared with the route's top over the guest in the perfect crystal. The median of three of our higher-energy boundaries stood for a polycrystal. Each was taken in its easiest direction, though a real polycrystal needs the harder ones too."}, {"for": ["Cu (fcc)", "Mo (bcc)", "Ir (fcc)"], "about": "r²SCAN forms and saddles in the DFT code, from a learned potential's search, with the other methods as single points on those structures, scaled to their own lattices. They're at 0 K, with one defect in a small periodic cell. Each activation energy counts from the lowest state in its own cell, so a boundary that binds the mover can have a higher one than the crystal and still carry more. H, B, C, N and O were made to travel only as interstitials. This sort missed its lab check, of activation energies in metals. Differences between guests in one metal were off by 0.41 eV, or 148% of their measured size. Differences between metals' self-diffusion were off by 0.50 eV, or 54% of their measured size. Most guests' measurements are of the triple product, which includes segregation, and were compared with the route's top over the guest in the perfect crystal. The median of three of our higher-energy boundaries stood for a polycrystal. Each was taken in its easiest direction, though a real polycrystal needs the harder ones too."}], "members": [{"member": "Co (fcc)"}, {"member": "Cu (fcc)", "r²SCAN": -0.92, "PBEsol": -1.33, "RPBE": -1.01}, {"member": "Mo (bcc)", "note": "For Fe as an interstitial, or on a site beside an interstitial Mo atom, at the boundary: at its highest point in either direction the two sides have sheared by 0.4 Å, which one defect couldn't do to a wide boundary, so that barrier may depend on the cell's width.", "r²SCAN": -2.27, "PBEsol": -2.39, "RPBE": -2.07}, {"member": "Ir (fcc)", "r²SCAN": -2.08, "PBEsol": -2.38, "RPBE": -2.01}]}, {"quantity": "activation energy of that mover's dilute flux in the easiest direction less the perfect crystal's, in eV (with the segregation energy counted)", "methods_and_checks": [{"for": ["Co (fcc)"], "about": "Each activation energy counts from the lowest state in its own cell, so a boundary that binds the mover can have a higher one than the crystal and still carry more. H, B, C, N and O were made to travel only as interstitials. This sort missed its lab check, of activation energies in metals. Differences between guests in one metal were off by 0.41 eV, or 148% of their measured size. Differences between metals' self-diffusion were off by 0.50 eV, or 54% of their measured size. Most guests' measurements are of the triple product, which includes segregation, and were compared with the route's top over the guest in the perfect crystal. The median of three of our higher-energy boundaries stood for a polycrystal. Each was taken in its easiest direction, though a real polycrystal needs the harder ones too."}, {"for": ["Cu (fcc)", "Mo (bcc)", "Ir (fcc)"], "about": "r²SCAN forms and saddles in the DFT code, from a learned potential's search, with the other methods as single points on those structures, scaled to their own lattices. They're at 0 K, with one defect in a small periodic cell. Each activation energy counts from the lowest state in its own cell, so a boundary that binds the mover can have a higher one than the crystal and still carry more. H, B, C, N and O were made to travel only as interstitials. This sort missed its lab check, of activation energies in metals. Differences between guests in one metal were off by 0.41 eV, or 148% of their measured size. Differences between metals' self-diffusion were off by 0.50 eV, or 54% of their measured size. Most guests' measurements are of the triple product, which includes segregation, and were compared with the route's top over the guest in the perfect crystal. The median of three of our higher-energy boundaries stood for a polycrystal. Each was taken in its easiest direction, though a real polycrystal needs the harder ones too."}], "members": [{"member": "Co (fcc)"}, {"member": "Cu (fcc)", "r²SCAN": -1.19, "PBEsol": -1.44, "RPBE": -1.12}, {"member": "Mo (bcc)", "note": "For Fe as an interstitial, or on a site beside an interstitial Mo atom, at the boundary: at its highest point in either direction the two sides have sheared by 0.4 Å, which one defect couldn't do to a wide boundary, so that barrier may depend on the cell's width.", "r²SCAN": -2.53, "PBEsol": -2.78, "RPBE": -2.38}, {"member": "Ir (fcc)", "r²SCAN": -2.16, "PBEsol": -2.48, "RPBE": -2.09}]}]}